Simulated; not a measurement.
{"material": "amorphous Si₆₁Al₂₉Sc₁₀ oxynitride with 24% N", "family": "silicate, aluminate and oxynitride glasses", "design": {"Al": 29, "Mg": 0, "Sr": 0, "La": 0, "Y": 0, "Sc": 10, "Ta": 0, "Ti": 0, "nitrogen": 24}, "nominal_atomic_percent": {"Si": 23.36, "Al": 11.1, "Sc": 3.83, "O": 46.9, "N": 14.81}, "method": "One small cell of this glass, which a learned potential quenched from the melt. r²SCAN in the DFT code relaxed the atoms without spin, in a cell whose volume the potential had set, and HSE06 was run on the result. A gap lies between a cell's highest filled and lowest empty levels at Γ, so tail and defect states count. The formation energy is from the elements' crystals and O₂ and N₂ molecules, with no correction. The quench is many orders of magnitude faster than any real melt's, and the glass has no hydrogen or pores, so a deposited film may be denser or lighter. This composition may crystallise, unmix or lose nitrogen when it is really melted.", "check_against_measurements": "None of these values has been checked against measurements.", "atoms_in_the_cell": {"Al": 9, "N": 12, "O": 38, "Sc": 3, "Si": 19}, "shows_crystalline_order": false, "formation_energy_ev_per_atom": -2.542, "r2scan_gap_ev": 3.389, "hse06_gap_ev": 4.597, "relaxation": {"converged": true, "steps": 6, "energy_change_ev": -0.096, "largest_force_left_ev_per_angstrom": 0.036}, "structure_from_the_learned_potential": {"cubic_cell_side_angstrom": 10.084, "positions_angstrom": {"Al": [[0.278, 0.525, 1.462], [8.044, 6.251, 8.74], [2.808, 0.291, 7.56], [3.824, 6.644, 4.267], [2.796, 0.974, 1.642], [0.907, 9.621, 5.747], [8.363, 5.854, 1.968], [7.803, 0.106, 9.972], [6.259, 0.568, 3.582]], "N": [[5.668, 6.844, 4.74], [8.102, 4.227, 9.039], [9.754, 0.787, 6.049], [2.745, 1.801, 3.316], [8.621, 4.047, 1.782], [1.095, 9.388, 7.746], [9.381, 3.211, 4.528], [1.871, 6.493, 8.268], [5.414, 4.516, 6.173], [0.009, 2.198, 8.44], [9.783, 7.036, 2.466], [4.313, 1.122, 0.612]], "O": [[8.552, 6.759, 0.359], [1.715, 9.659, 1.943], [4.69, 0.1, 4.221], [0.511, 8.358, 4.727], [6.307, 6.175, 9.443], [9.351, 7.281, 8.127], [4.315, 9.869, 8.215], [6.291, 9.332, 10.02], [9.657, 4.543, 6.901], [4.053, 2.283, 5.583], [7.108, 6.08, 7.18], [9.107, 9.411, 0.961], [2.654, 4.371, 6.382], [1.786, 4.046, 9.591], [2.229, 6.909, 3.416], [6.06, 3.443, 0.364], [9.733, 1.616, 2.557], [1.203, 3.875, 2.64], [2.566, 0.227, 5.726], [3.92, 8.574, 0.318], [0.88, 7.889, 0.076], [6.748, 9.026, 3.064], [2.611, 1.874, 8.214], [7.889, 5.362, 4.869], [6.752, 6.549, 2.216], [7.432, 1.175, 4.654], [7.999, 2.606, 6.795], [5.944, 1.968, 2.553], [3.896, 5.248, 8.365], [0.366, 5.725, 4.767], [7.993, 1.747, 0.363], [3.233, 6.097, 0.67], [3.8, 3.489, 1.652], [3.238, 6.87, 5.916], [1.442, 1.575, 0.51], [3.574, 4.493, 4.028], [8.544, 10.014, 8.444], [4.494, 7.491, 2.671]], "Sc": [[5.276, 7.052, 0.678], [5.927, 4.614, 8.254], [2.544, 7.825, 1.602]], "Si": [[8.99, 3.386, 7.846], [0.746, 7.774, 8.447], [0.651, 7.025, 3.878], [4.747, 9.848, 9.77], [7.774, 3.34, 0.435], [5.081, 2.477, 1.311], [2.611, 5.437, 9.441], [9.746, 3.188, 2.84], [3.516, 1.08, 4.639], [9.333, 4.712, 5.311], [9.601, 7.824, 1.001], [8.625, 1.883, 5.4], [2.87, 5.839, 7.054], [9.8, 0.6, 7.733], [2.759, 3.465, 2.929], [6.508, 5.742, 5.695], [6.071, 7.601, 3.31], [4.006, 3.88, 5.571], [1.512, 2.485, 9.187]]}}, "structure_relaxed_by_dft": {"cubic_cell_side_angstrom": 10.084, "positions_angstrom": {"Al": [[0.274, 0.536, 1.48], [8.059, 6.239, 8.727], [2.826, 0.289, 7.559], [3.832, 6.665, 4.266], [2.794, 0.989, 1.635], [0.899, 9.625, 5.743], [8.352, 5.86, 1.981], [7.818, 0.104, 9.959], [6.254, 0.572, 3.598]], "N": [[5.675, 6.863, 4.74], [8.101, 4.219, 9.05], [9.755, 0.794, 6.041], [2.757, 1.8, 3.312], [8.609, 4.046, 1.802], [1.099, 9.396, 7.739], [9.36, 3.23, 4.541], [1.873, 6.487, 8.247], [5.409, 4.523, 6.157], [0.008, 2.2, 8.431], [9.776, 7.032, 2.474], [4.31, 1.112, 0.62]], "O": [[8.554, 6.762, 0.36], [1.727, 9.655, 1.932], [4.676, 0.087, 4.212], [0.515, 8.357, 4.726], [6.308, 6.184, 9.438], [9.359, 7.282, 8.104], [4.324, 9.849, 8.216], [6.293, 9.361, 10.029], [9.637, 4.572, 6.914], [4.059, 2.275, 5.592], [7.093, 6.026, 7.194], [9.128, 9.408, 0.957], [2.65, 4.362, 6.388], [1.785, 4.044, 9.589], [2.233, 6.918, 3.406], [6.063, 3.426, 0.362], [9.727, 1.614, 2.592], [1.198, 3.876, 2.637], [2.567, 0.226, 5.733], [3.931, 8.555, 0.307], [0.89, 7.865, 0.067], [6.742, 9.04, 3.046], [2.628, 1.864, 8.246], [7.903, 5.413, 4.876], [6.732, 6.556, 2.205], [7.422, 1.171, 4.676], [8.003, 2.61, 6.8], [5.945, 1.975, 2.563], [3.895, 5.227, 8.36], [0.381, 5.722, 4.765], [8.012, 1.743, 0.362], [3.219, 6.082, 0.669], [3.789, 3.488, 1.646], [3.227, 6.883, 5.911], [1.426, 1.591, 0.524], [3.563, 4.473, 4.033], [8.551, 10.006, 8.431], [4.479, 7.522, 2.682]], "Sc": [[5.27, 7.012, 0.674], [5.924, 4.603, 8.231], [2.571, 7.83, 1.592]], "Si": [[8.989, 3.391, 7.85], [0.75, 7.777, 8.43], [0.66, 7.028, 3.877], [4.747, 9.844, 9.77], [7.779, 3.335, 0.449], [5.081, 2.471, 1.323], [2.614, 5.428, 9.421], [9.738, 3.192, 2.862], [3.518, 1.078, 4.639], [9.328, 4.732, 5.324], [9.612, 7.813, 0.999], [8.612, 1.888, 5.405], [2.883, 5.836, 7.038], [9.797, 0.597, 7.716], [2.753, 3.46, 2.932], [6.503, 5.746, 5.686], [6.069, 7.622, 3.308], [3.998, 3.872, 5.575], [1.504, 2.483, 9.184]]}}, "run_times": ["a learned potential's quench at 7 K/ps in LAMMPS, 4 melts to a run, 4 runs (397 to 402 atoms): 4,277 to 4,313 s each on 4 vCPUs (AMD EPYC).", "a learned potential's quench of 6 small cells in LAMMPS (81 atoms): 278 s on 4 vCPUs (AMD EPYC).", "r²SCAN relaxation, 6 runs (81 atoms): 20 to 55 s each on 16 vCPUs (AMD EPYC).", "r²SCAN single point, 6 runs (81 atoms): 8 to 11 s each on 16 vCPUs (AMD EPYC).", "HSE06 single point, 6 runs (81 atoms): 11 to 67 s each on 16 vCPUs (AMD EPYC, Intel Xeon)."]}